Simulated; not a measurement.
{"formula": "Mn8N", "space_group": "I4/mmm", "property": "plasma frequency and Fermi velocity", "method": {"name": "r²SCAN", "program": "The DFT code and BoltzTraP2 26.3.1", "known_error": "In our tests on 28 metals, its plasma frequencies missed the measured ones by 13% in the median and were mostly too high, most of all in the magnets Fe and FeSn, at 1.7 and 2.6 times the measured."}, "notes": ["BoltzTraP2 interpolated the bands from 163 irreducible k-points. The sums over the Fermi surface are at 300 K, without spin–orbit coupling. The plasma frequency is Drude's, unscreened. All electrons are taken to have one mean free path λ, which isn't calculated. Correlations that make electrons heavier are left out.", "These are the figures of the magnetic order that is given, and can change much with that order.", "The remaining notes are on the crystal's structure and ground state.", "r²SCAN can give a metal moments that are too large, or that the real one lacks, and can choose the wrong order.", "r²SCAN's large moments on Mn made several metals' volumes over 5% too large in our tests."], "caution": "The crystal's structure or ground state is in some doubt; see the notes after the results.", "values": {"plasma_frequency_eV": 3.27, "rms_fermi_velocity_1e5_m_per_s": 3.04, "resistivity_times_mean_free_path_1e-16_ohm_m2": 15.3, "lowest_plasma_frequency_eV": 3.26, "highest_plasma_frequency_eV": 3.27, "resistivity_times_mean_free_path_along_best_axis_1e-16_ohm_m2": 15.1, "resistivity_times_mean_free_path_along_worst_axis_1e-16_ohm_m2": 15.7, "spin_polarisation_of_current_percent": 19}, "structure": {"cell": {"a": 6.128, "c": 6.517}, "sites": [["Mn", "4d", 0, 0.5, 0.25], ["Mn", "4e", 0, 0, 0.2977], ["Mn", "8h", 0.2362, 0.2362, 0], ["N", "2a", 0, 0, 0]], "relaxed_in": "r²SCAN", "starting_structure": "a guess, made by putting other elements into another crystal's structure, and relaxing or resizing it with learned potentials"}, "ground_state": {"method": "r²SCAN", "program": "dft", "energy_above_hull_meV_per_atom": 14, "magnetic_order": "ferrimagnetic"}, "notes_on_the_results": {"notes": ["The plasma frequency is 3.27 eV in the ab plane and 3.26 along c, with a root mean square of 3.27.", "The resistivity times λ is 15.1 × 10⁻¹⁶ Ω m² in the ab plane and 15.7 along c, with a harmonic mean of 15.3.", "The mean plasma frequency is 2.52 eV for the majority spin and 2.08 eV for the minority spin, which add in squares. In these sums the two spins have 0.27 and 0.33 states per eV and atom, with root-mean-square velocities of 3.48 and 2.62 × 10⁵ m/s. With one relaxation time, the current's spin polarisation is 19%, in favour of the majority spin.", "The remaining notes are on the crystal's structure and ground state.", "The crystal's relaxation moved far from the starting structure.", "The crystal's relaxation began in space group Fm-3m with 9 atoms in the primitive cell, and didn't keep that symmetry.", "Against the structure on which the magnetic orders were first compared, the lowest one's relaxation strains the crystal by up to 17.3% and shifts atoms by up to 0.35 Å."]}, "run_times": {"this_property": ["r²SCAN single point with band energies, 3 runs (9 atoms, 9×9×9 k-mesh, spin-polarised): from 11 s (bands at 66 k-points) to 19 s (bands at 320 k-points) on 16 vCPUs (AMD EPYC), summing to 41 s.", "BoltzTraP2, band interpolation and Boltzmann transport, 2 runs (9 atoms, 14 bands): 9 s (66 irreducible k-points) and 9 s (163 irreducible k-points) on 4 vCPUs (Intel Xeon).", "Together these used 12 vCPU-minutes."]}}